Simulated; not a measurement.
{"series": "Wet etching by H₃PO₄ with H₃O⁺, with 3 further water molecules: Si–NHSiH₃, with NH₂ or CH₃ on the centre", "what_changes": "the number of CH₃ groups on the centre", "about": "These values are gathered from the members' own records, and the series may have further members that aren't given here. A pair of members is compared in the methods that have both. The methods disagree on it if two put it in opposite orders, each by more than any stated margin, and it's otherwise too close to tell if one is within that margin. Signs are counted likewise. A percentage is null where the mean size is within the margin. Agreement between methods doesn't show that they're right.", "quantities": [{"quantity": "the free-energy barrier at 25 °C, in kJ/mol, as the largest rise from the separate reactants, their complex or an intermediate", "methods_and_checks": ["Each cluster is a free molecule, whose name gives the bond that breaks after a dash, or as atoms 1 and 2 of its SMILES, and one step's rate isn't a film's etch rate. The functionals' values are def2-TZVPD single points by PySCF 2.15.1, in SMD water unless another continuum is named, on B3LYP-D4's structures, which a learned potential proposed, and with B3LYP-D4's vibrations. Any CCSD(T) is Psi4 1.11's DLPNO, with MP2's correction to the basis limit and ωB97M-V's solvation. The separate reactants are the cluster alone, and the etchant with its waters, each at 1 mol/L but for water, which is pure. Every method's barrier is along the path whose top is the lowest found by ωB97M-V, though it may start from a minimum beside that path, and every method's highest free energy is on that same path, which needn't be the lowest by the other methods. These calculations missed their check against measurements. ωB97M-V's barriers are 13 kJ/mol (17%) off on average for molecules in water, and order 49 of 53 clearly different pairs rightly, but its differences are about as far off as the measured ones are large. Against films' etch rates it's 27 kJ/mol (30%) off for Si, Ge and their compounds, and 44 (54%) too low for metals' oxides. It orders only 24 of 35 clear pairs of films rightly, and wrongly makes nitride faster than silica in dilute HF, and Ge slower than Si in H₂O₂.", "The etchant's parts start together, and the cost of bringing them together from a dilute bath is left out."]}, {"quantity": "the path's highest free energy above the separate reactants at 25 °C, in kJ/mol", "methods_and_checks": ["Each cluster is a free molecule, whose name gives the bond that breaks after a dash, or as atoms 1 and 2 of its SMILES, and one step's rate isn't a film's etch rate. The functionals' values are def2-TZVPD single points by PySCF 2.15.1, in SMD water unless another continuum is named, on B3LYP-D4's structures, which a learned potential proposed, and with B3LYP-D4's vibrations. Any CCSD(T) is Psi4 1.11's DLPNO, with MP2's correction to the basis limit and ωB97M-V's solvation. The separate reactants are the cluster alone, and the etchant with its waters, each at 1 mol/L but for water, which is pure. Every method's barrier is along the path whose top is the lowest found by ωB97M-V, though it may start from a minimum beside that path, and every method's highest free energy is on that same path, which needn't be the lowest by the other methods. These calculations missed their check against measurements. ωB97M-V's barriers are 13 kJ/mol (17%) off on average for molecules in water, and order 49 of 53 clearly different pairs rightly, but its differences are about as far off as the measured ones are large. Against films' etch rates it's 27 kJ/mol (30%) off for Si, Ge and their compounds, and 44 (54%) too low for metals' oxides. It orders only 24 of 35 clear pairs of films rightly, and wrongly makes nitride faster than silica in dilute HF, and Ge slower than Si in H₂O₂.", "The etchant's parts start together, and the cost of bringing them together from a dilute bath is left out."], "members": [{"member": "Si(NH₂)₃–NHSiH₃", "ωB97M-V": -17.9, "PBE0-D3(BJ)": -22.7, "r²SCAN-D4": -18.6, "LC-ωPBE-D3(BJ)": -21.6, "ωB97M-V in C-PCM": -12.3}, {"member": "Si(CH₃)(NH₂)₂–NHSiH₃", "ωB97M-V": -16.7, "PBE0-D3(BJ)": -22.6, "r²SCAN-D4": -19.7, "LC-ωPBE-D3(BJ)": -19.6, "ωB97M-V in C-PCM": -10.4}, {"member": "Si(CH₃)₂(NH₂)–NHSiH₃", "ωB97M-V": -11.4, "PBE0-D3(BJ)": -12.1, "r²SCAN-D4": -9.5, "LC-ωPBE-D3(BJ)": -12.9, "ωB97M-V in C-PCM": -0.3}, {"member": "Si(CH₃)₃–NHSiH₃", "ωB97M-V": 24.4, "PBE0-D3(BJ)": 27.6, "r²SCAN-D4": 28.1, "LC-ωPBE-D3(BJ)": 28.6, "ωB97M-V in C-PCM": 36.2}], "agreement": {"margin": 4.0, "all methods": {"on_each_member's_sign": {"agree": 3, "disagree": 0, "too_close_to_tell": 1}, "on_each_pair's_order": {"agree": 5, "disagree": 0, "too_close_to_tell": 1}}, "PBE0-D3(BJ) against ωB97M-V": {"on_each_member's_sign": {"agree": 4, "disagree": 0}, "on_each_pair's_order": {"agree": 5, "disagree": 0, "too_close_to_tell": 1}, "mean_difference": -2.05, "mean_absolute_difference_as_percent_of_the_mean_size": 20.7, "mean_absolute_difference_in_changes_between_members_as_percent_of_their_mean_size": 23.8}, "r²SCAN-D4 against ωB97M-V": {"on_each_member's_sign": {"agree": 4, "disagree": 0}, "on_each_pair's_order": {"agree": 5, "disagree": 0, "too_close_to_tell": 1}, "mean_difference": 0.475, "mean_absolute_difference_as_percent_of_the_mean_size": 13.2, "mean_absolute_difference_in_changes_between_members_as_percent_of_their_mean_size": 17.2}, "LC-ωPBE-D3(BJ) against ωB97M-V": {"on_each_member's_sign": {"agree": 4, "disagree": 0}, "on_each_pair's_order": {"agree": 5, "disagree": 0, "too_close_to_tell": 1}, "mean_difference": -0.975, "mean_absolute_difference_as_percent_of_the_mean_size": 17.5, "mean_absolute_difference_in_changes_between_members_as_percent_of_their_mean_size": 19.0}, "ωB97M-V in C-PCM against ωB97M-V": {"on_each_member's_sign": {"agree": 3, "disagree": 0, "too_close_to_tell": 1}, "on_each_pair's_order": {"agree": 5, "disagree": 0, "too_close_to_tell": 1}, "mean_difference": 8.7, "mean_absolute_difference_as_percent_of_the_mean_size": 49.4, "mean_absolute_difference_in_changes_between_members_as_percent_of_their_mean_size": 17.7}}}]}